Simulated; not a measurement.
{"formula": "Y6Mg23Si", "space_group": "Fm-3m", "property": "Bader charges", "method": {"name": "r²SCAN, with Bader's analysis of the density", "program": "our DFT code", "known_error": "In our tests on over 100 crystals, our DFT code's and VASP's mean charges of an element differed by 0.01 e in the median, and by about 0.3 e at most, in perchlorates, where our DFT code's match a calculation with all the electrons."}, "notes": ["Sites are numbered by element in the order of the structure's list, and are given only where an element's atoms differ by 0.05 e or more.", "A Bader charge is not an oxidation state: in a salt it's usually smaller, and in an alloy it also counts how the atoms share the space.", "Our own script averages the atoms' charges, and gives any maximum of the density on a bond between two like atoms of a non-metal or metalloid to those atoms.", "Electrons between the atoms, as in an electride, count as an atom's unless the density has a maximum there."], "values": {"mean_charges_e": {"Y": 1.39, "Mg": -0.25, "Si": -2.47}, "charges_of_unlike_sites_e": {"Mg1": -1.24, "Mg2": 0.03, "Mg3": 0.59, "Mg4": -1.19}, "mean_basin_volumes_Å3": {"Y": 21.2, "Mg": 24.6, "Si": 37.2}}, "structure": {"cell": {"a": 14.296}, "sites": [["Y", "24e", 0.3006, 0, 0], ["Mg", "4a", 0, 0, 0], ["Mg", "24d", 0, 0.25, 0.25], ["Mg", "32f", 0.1213, 0.1213, 0.1213], ["Mg", "32f", 0.3312, 0.3312, 0.3312], ["Si", "4b", 0.5, 0.5, 0.5]], "relaxed_in": "r²SCAN", "starting_structure": "a guess, made by putting other elements into another crystal's structure, and relaxing or resizing it with learned potentials"}, "ground_state": {"method": "r²SCAN", "program": "our DFT code", "energy_above_hull_meV_per_atom": 0, "magnetic_order": "none"}, "run_times": {"this_property": ["Our DFT code, r²SCAN single point with Bader charges (30 atoms, 5×5×5 k-mesh): 27 s on 16 vCPUs (Intel Xeon)."]}}